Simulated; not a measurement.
{"formula": "Y2GeMoO8", "space_group": "I-4", "property": "elastic stiffness", "method": {"name": "r²SCAN, from the stresses under strains of about 1% with the atoms relaxed, at 0 K", "program": "dft", "known_error": "In our tests of r²SCAN on semiconductors and insulators without moments, the bulk modulus was typically 6% from the measured one (167 crystals), and the shear modulus 4%, mostly too high (57)."}, "notes": ["The constants are the independent ones, in Voigt's notation, with x along a and y in the plane of a and b.", "The first three moduli are a polycrystal's, as Hill's means of Reuss's and Voigt's bounds, and they give the sound speeds and the Debye temperature. The hydrostatic bulk modulus is a single crystal's, in the limit of zero pressure. The minimum conductivity is Cahill's estimate of what vibrations alone would carry in the same solid fully disordered, at high temperature, and isn't the crystal's.", "An elastically stable crystal can still have unstable vibrations.", "The remaining notes are on the crystal's structure and ground state.", "The gap in r²SCAN is typically 20 to 30% too narrow, by our tests."], "caution": "Some of these results are doubtful; see the notes after them.", "structure": {"cell": {"a": 5.093, "c": 11.037}, "sites": [["Y", "2a", 0, 0, 0], ["Y", "2c", 0, 0.5, 0.25], ["Ge", "2b", 0, 0, 0.5], ["Mo", "2d", 0, 0.5, 0.75], ["O", "8g", 0.1559, 0.2418, 0.8318], ["O", "8g", 0.1671, 0.7575, 0.4134]], "relaxed_in": "r²SCAN", "starting_structure": "a guess, made by putting other elements into another crystal's structure, and relaxing or resizing it with learned potentials"}, "values": {"bulk_modulus_GPa": 155, "shear_modulus_GPa": 31.6, "young_modulus_GPa": 88.8, "poisson_ratio": 0.4, "elastically_stable": true, "elastic_constants_GPa": {"C11": 262, "C12": 139, "C13": 93.0, "C33": 233, "C44": 31.6, "C66": 39.2, "C16": -45.4}, "density_g_per_cm3": 5.5, "hydrostatic_bulk_modulus_GPa": 154, "bulk_modulus_bounds_GPa": [154, 156], "shear_modulus_bounds_GPa": [14.0, 49.3], "universal_anisotropy_index": 13, "bulk_over_shear_modulus": 4.9, "young_moduli_along_x_y_z_GPa": [34.2, 34.2, 190], "linear_compressibilities_along_x_y_z_per_TPa": [1.84, 1.84, 2.82], "longitudinal_sound_speed_km_per_s": 5.99, "transverse_sound_speed_km_per_s": 2.4, "mean_sound_speed_km_per_s": 2.72, "debye_temperature_K": 354, "minimum_lattice_thermal_conductivity_W_per_m_K": 1.1}, "ground_state": {"method": "r²SCAN", "program": "dft", "energy_above_hull_meV_per_atom": 0, "magnetic_order": "none"}, "notes_on_the_results": {"notes": ["The crystal is so anisotropic that its polycrystal's shear modulus, and what follows from that, is only a rough guide."]}, "run_times": {"this_property": ["r²SCAN relaxation in a fixed cell for the elastic constants, 4 runs (12 atoms, 128 k-points): from 17 s (5 steps) to 28 s (6 steps) on 16 vCPUs (AMD EPYC), summing to 90 s.", "r²SCAN relaxation in a fixed cell for the elastic constants (12 atoms, 128 k-points, 2 steps): 15 s on 4 vCPUs (AMD EPYC).", "Together these used 25 vCPU-minutes."]}}